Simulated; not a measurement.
{"material": "P6₃mc ZnO(10-10) on Cmc2₁ Zn₂PN₃(100)", "family": "junctions of semiconductors and insulators", "design": {"substrate": "Zn2PN3", "film": "ZnO", "fit": 1}, "method": "One abrupt interface between two stoichiometric slabs in vacuum, at 0 K, with the film strained to the substrate. Each crystal was relaxed beforehand in r²SCAN+rVV10 in VASP. The learned potential PET-MAD ranked its faces and endings, and with D3 chose the arrangement, and but for a ferromagnet set the film's thinning and inner displacements and each slab's far face, which DFT holds as they are. r²SCAN+rVV10 in our DFT code (PAW, 480 eV, dipole correction) relaxed up to 6 Å on each side of the interface, and the same atoms of each slab alone, for up to three pairs of endings. The values are those of the pair with the highest work of separation less what its two cuts cost in the potential. Band edges are those of the unstrained bulk crystals in HSE06, plus any spin–orbit shift from r²SCAN in VASP, lined up by the atoms' potentials in each slab's middle, and followed to the interface along any field there.", "check_against_measurements": {"summary": "The valence offsets were compared with published measurements on 103 pairs, whatever face was measured, and the conduction offsets on 40, many of them derived from measured gaps. They were 0.91 and 0.93 eV off (root mean square). Half of the valence offsets were within 0.38 eV, but 19 missed by over 1 eV, and the worst by 3.9 eV. Sorted afterwards, those with a face that is said to be made neutral by a partly filled plane, or with a warning of a field, did no better than predicting no change, and those with a gap of over 6 eV were about 1.2 eV off. The work and the dipole are unchecked. About a fifth of the library was added after this comparison: most of its magnets, ordered alloys and semimetals, every crystal of over 24 atoms, and those with Pr, Nd or a noble gas.", "properties": {"valence offset": {"bar": "missed, with a mean error in a change of 0.92 eV, against a bar of 0.35 and 1.76 for predicting no change", "least_change_taken_as_resolved": "0.95 eV"}, "conduction offset": {"bar": "missed, with a mean error in a change of 0.70 eV, against a bar of 0.35 and 1.42 for predicting no change", "least_change_taken_as_resolved": "0.95 eV"}}}, "warnings": ["Nothing tests whether the two crystals would react, or whether this interface could be grown. Other faces, endings or oxygen contents can give very different values."], "substrate": {"formula": "Zn2PN3", "space_group": "Cmc2_1", "lattice_lengths_A": [9.309, 5.438, 4.92], "face": "(100)", "cells_in_the_ending": 1, "outer_planes_before_relaxing": "Zn₂N₂, P₂N₂ at 1.5 Å, Zn₂N₂ at 3.0 Å", "hse06_gap_eV": 4.21, "spin_orbit_coupling_included": true, "bare_ionisation_energy_eV": 6.09, "bare_electron_affinity_eV": 1.88}, "film": {"formula": "ZnO", "space_group": "P6_3mc", "lattice_lengths_A": [3.232, 3.232, 5.202], "face": "(10-10)", "cells_in_the_ending": 1, "outer_planes_before_relaxing": "ZnO, ZnO at 0.9 Å, ZnO at 2.8 Å", "hse06_gap_eV": 2.52, "spin_orbit_coupling_included": true, "bare_ionisation_energy_eV": 6.97, "bare_electron_affinity_eV": 4.45}, "fit": "3 cells of ZnO(10-10) on 2 of Zn₂PN₃(100), with [0001] along [010], in 53.5 Å² and 192 atoms; the film is strained by +4.5% and +1.5% in the plane and −3.1% along its normal", "values": {"valence_offset_eV": -0.67, "conduction_offset_eV": -2.36, "work_of_separation_J_per_m2": 1.34, "shortest_distance_across_A": 1.99, "interface_dipole_eV": 0.21, "alignment": "staggered (type II), with the lower conduction edge in ZnO and the higher valence edge in Zn₂PN₃"}, "standard_errors": {}, "definitions": {"valence_offset_eV": "The film's valence edge less the substrate's.", "conduction_offset_eV": "The film's conduction edge less the substrate's.", "work_of_separation_J_per_m2": "The energy to part the interface into two relaxed slabs, with the film still strained.", "shortest_distance_across_A": "The shortest distance between an atom of the substrate and one of the film.", "interface_dipole_eV": "How far joining raises the film's levels against the substrate's, from where a common vacuum level puts them."}, "search": ["the learned potential PET-MAD, with D3's dispersion, relaxed 32 placings, and has a work of separation of 1.33 J/m² for this one", "Zn₂PN₃ ends, before relaxing and in one cell of its face, in Zn₂N₂, P₂N₂ at 1.5 Å, Zn₂N₂ at 3.0 Å", "ZnO ends, before relaxing and in one cell of its face, in ZnO, ZnO at 0.9 Å, ZnO at 2.8 Å"], "other_endings": [], "bonding": "shortest distance across 1.99 Å (O–Zn, the film's atom first); contacts within 1.17 times their covalent radii and 0.7 Å of both atoms' shortest: O–Zn 3.7 per nm² at 1.99–2.01 Å, Zn–N 3.7 per nm² at 2.02–2.05 Å, Zn–Zn 1.9 per nm² at 2.70 Å", "structure": {"cell_A": [[0.0, 5.438, 0.0], [-9.84, 0.0, 0.0], [0.0, 0.0, 51.84]], "symbols": "Zn Zn N N P P N N N N Zn Zn Zn Zn N N P P N N N N Zn Zn Zn Zn N N P P N N N N Zn Zn Zn Zn N N P P N N N N Zn Zn Zn Zn N N P P N N N N Zn Zn Zn Zn N N P P N N N N Zn Zn Zn Zn N N P P N N N N Zn Zn Zn Zn N N P P N N N N Zn Zn Zn O Zn O Zn O Zn O Zn O Zn O Zn O Zn O Zn O Zn O Zn O Zn O Zn O Zn O Zn O Zn O Zn O Zn O Zn O Zn O Zn O Zn O Zn O Zn O Zn O Zn O Zn O Zn O Zn O Zn O Zn O Zn O Zn O Zn O Zn O Zn O Zn O Zn O Zn O Zn O Zn O Zn O Zn O Zn O Zn O Zn O Zn O Zn O", "substrate_atoms": 96, "positions_from_the_learned_potential_A": [[-2.37, 3.49, 6.79], [-9.75, 1.95, 6.78], [-0.47, 3.79, 6.7], [-2.93, 1.64, 6.7], [-2.53, 0.88, 8.05], [-0.07, 4.56, 8.05], [-0.81, 0.65, 8.07], [-3.27, 4.79, 8.07], [-2.92, 1.65, 9.43], [-0.46, 3.79, 9.43], [-9.83, 1.85, 9.65], [-2.45, 3.58, 9.65], [-2.46, 0.87, 11.2], [-0.0, 4.57, 11.2], [-0.47, 1.07, 11.4], [-2.93, 4.37, 11.4], [-2.52, 3.59, 12.75], [-0.06, 1.85, 12.75], [-0.82, 3.36, 12.75], [-3.28, 2.08, 12.75], [-2.93, 4.37, 14.09], [-0.47, 1.07, 14.09], [-0.0, 4.57, 14.28], [-2.46, 0.87, 14.28], [-2.46, 3.58, 15.87], [-0.0, 1.85, 15.87], [-0.47, 3.79, 16.06], [-2.93, 1.65, 16.06], [-2.52, 0.87, 17.4], [-0.06, 4.57, 17.4], [-0.82, 0.64, 17.4], [-3.28, 4.79, 17.4], [-2.93, 1.66, 18.74], [-0.48, 3.78, 18.74], [-0.0, 1.85, 18.92], [-2.47, 3.59, 18.97], [-2.48, 0.86, 20.53], [-0.01, 4.56, 20.5], [-0.48, 1.05, 20.66], [-2.97, 4.35, 20.76], [-2.53, 3.55, 22.09], [-0.06, 1.78, 22.04], [-0.83, 3.32, 22.06], [-3.3, 2.04, 22.11], [-2.88, 4.34, 23.48], [-0.46, 0.98, 23.34], [-0.02, 4.58, 23.44], [-2.41, 0.91, 23.63], [-7.29, 3.49, 6.79], [-4.83, 1.95, 6.78], [-5.39, 3.79, 6.7], [-7.85, 1.64, 6.7], [-7.45, 0.88, 8.05], [-4.99, 4.56, 8.05], [-5.73, 0.65, 8.07], [-8.19, 4.79, 8.07], [-7.84, 1.65, 9.43], [-5.38, 3.79, 9.43], [-4.91, 1.85, 9.65], [-7.37, 3.58, 9.65], [-7.38, 0.87, 11.2], [-4.92, 4.57, 11.2], [-5.39, 1.07, 11.4], [-7.85, 4.37, 11.4], [-7.44, 3.59, 12.75], [-4.98, 1.85, 12.75], [-5.74, 3.36, 12.75], [-8.2, 2.08, 12.75], [-7.85, 4.37, 14.09], [-5.39, 1.07, 14.09], [-4.92, 4.57, 14.28], [-7.38, 0.87, 14.28], [-7.38, 3.58, 15.87], [-4.92, 1.85, 15.87], [-5.39, 3.79, 16.06], [-7.85, 1.65, 16.06], [-7.44, 0.87, 17.4], [-4.98, 4.57, 17.4], [-5.74, 0.64, 17.4], [-8.2, 4.79, 17.4], [-7.85, 1.66, 18.74], [-5.4, 3.78, 18.74], [-4.92, 1.86, 18.91], [-7.4, 3.59, 18.96], [-7.37, 0.87, 20.52], [-4.96, 4.56, 20.5], [-5.37, 1.08, 20.65], [-7.86, 4.38, 20.75], [-7.47, 3.57, 22.1], [-5.03, 1.79, 22.06], [-5.75, 3.34, 22.08], [-8.2, 2.05, 22.04], [-7.9, 4.33, 23.46], [-5.52, 0.96, 23.31], [-4.81, 4.66, 23.31], [-7.45, 0.88, 23.67], [-1.9, 0.82, 44.87], [-1.9, 4.43, 45.14], [-3.54, 3.72, 44.45], [-3.54, 1.71, 44.37], [-3.54, 0.98, 42.45], [-3.54, 4.44, 42.5], [-1.9, 3.74, 41.67], [-1.9, 1.73, 41.66], [-1.9, 1.0, 39.81], [-1.9, 4.44, 39.8], [-3.54, 3.72, 38.94], [-3.54, 1.72, 38.95], [-3.54, 1.0, 37.1], [-3.54, 4.44, 37.09], [-1.9, 3.72, 36.22], [-1.9, 1.72, 36.24], [-1.9, 1.0, 34.39], [-1.9, 4.44, 34.37], [-3.54, 3.72, 33.51], [-3.54, 1.72, 33.52], [-3.54, 1.0, 31.67], [-3.54, 4.44, 31.66], [-1.9, 3.72, 30.8], [-1.9, 1.72, 30.81], [-1.79, 1.0, 28.96], [-1.79, 4.43, 28.91], [-0.26, 3.69, 27.88], [-0.25, 1.68, 27.87], [-3.56, 0.97, 26.46], [-3.51, 4.44, 26.38], [-2.1, 3.63, 25.26], [-2.08, 1.68, 25.42], [-5.18, 0.82, 44.87], [-5.18, 4.43, 45.14], [-6.82, 3.72, 44.45], [-6.82, 1.71, 44.37], [-6.82, 0.98, 42.45], [-6.82, 4.44, 42.5], [-5.18, 3.74, 41.67], [-5.18, 1.73, 41.66], [-5.18, 1.0, 39.81], [-5.18, 4.44, 39.8], [-6.82, 3.72, 38.94], [-6.82, 1.72, 38.95], [-6.82, 1.0, 37.1], [-6.82, 4.44, 37.09], [-5.18, 3.72, 36.22], [-5.18, 1.72, 36.24], [-5.18, 1.0, 34.39], [-5.18, 4.44, 34.37], [-6.82, 3.72, 33.51], [-6.82, 1.72, 33.52], [-6.82, 1.0, 31.67], [-6.82, 4.44, 31.66], [-5.18, 3.72, 30.8], [-5.18, 1.72, 30.81], [-5.18, 0.99, 29.0], [-5.18, 4.42, 28.94], [-3.47, 3.68, 28.25], [-3.48, 1.72, 28.29], [-6.81, 0.94, 26.46], [-6.86, 4.41, 26.38], [-5.18, 3.6, 26.02], [-5.19, 1.77, 25.93], [-8.46, 0.82, 44.87], [-8.46, 4.43, 45.14], [-0.26, 3.72, 44.45], [-0.26, 1.71, 44.37], [-0.26, 0.98, 42.45], [-0.26, 4.44, 42.5], [-8.46, 3.74, 41.67], [-8.46, 1.73, 41.66], [-8.46, 1.0, 39.81], [-8.46, 4.44, 39.8], [-0.26, 3.72, 38.94], [-0.26, 1.72, 38.95], [-0.26, 1.0, 37.1], [-0.26, 4.44, 37.09], [-8.46, 3.72, 36.22], [-8.46, 1.72, 36.24], [-8.46, 1.0, 34.39], [-8.46, 4.44, 34.37], [-0.26, 3.72, 33.51], [-0.26, 1.72, 33.52], [-0.26, 1.0, 31.67], [-0.26, 4.44, 31.66], [-8.46, 3.72, 30.8], [-8.46, 1.72, 30.81], [-8.57, 0.99, 28.97], [-8.57, 4.42, 28.91], [-6.89, 3.67, 28.25], [-6.88, 1.7, 28.28], [-0.25, 1.01, 25.89], [-0.27, 4.34, 25.82], [-8.25, 3.55, 25.3], [-8.27, 1.6, 25.34]], "relaxed_positions_A": [[-2.37, 3.49, 6.79], [-9.75, 1.95, 6.78], [-0.47, 3.79, 6.7], [-2.93, 1.64, 6.7], [-2.53, 0.88, 8.05], [-0.07, 4.56, 8.05], [-0.81, 0.65, 8.07], [-3.27, 4.79, 8.07], [-2.92, 1.65, 9.43], [-0.46, 3.79, 9.43], [-9.83, 1.85, 9.65], [-2.45, 3.58, 9.65], [-2.46, 0.87, 11.2], [-0.0, 4.57, 11.2], [-0.47, 1.07, 11.4], [-2.93, 4.37, 11.4], [-2.52, 3.59, 12.75], [-0.06, 1.85, 12.75], [-0.82, 3.36, 12.75], [-3.28, 2.08, 12.75], [-2.93, 4.37, 14.09], [-0.47, 1.07, 14.09], [-0.0, 4.57, 14.28], [-2.46, 0.87, 14.28], [-2.46, 3.58, 15.87], [-0.0, 1.85, 15.87], [-0.47, 3.79, 16.06], [-2.93, 1.65, 16.06], [-2.52, 0.87, 17.4], [-0.06, 4.57, 17.4], [-0.82, 0.64, 17.4], [-3.28, 4.79, 17.4], [-2.93, 1.65, 18.75], [-0.48, 3.78, 18.75], [0.0, 1.85, 18.92], [-2.47, 3.59, 18.96], [-2.47, 0.85, 20.53], [0.01, 4.57, 20.5], [-0.48, 1.06, 20.66], [-2.96, 4.35, 20.77], [-2.52, 3.54, 22.09], [-0.06, 1.79, 22.05], [-0.83, 3.32, 22.06], [-3.29, 2.03, 22.11], [-2.87, 4.33, 23.49], [-0.46, 0.99, 23.35], [-0.0, 4.59, 23.4], [-2.41, 0.9, 23.63], [-7.29, 3.49, 6.79], [-4.83, 1.95, 6.78], [-5.39, 3.79, 6.7], [-7.85, 1.64, 6.7], [-7.45, 0.88, 8.05], [-4.99, 4.56, 8.05], [-5.73, 0.65, 8.07], [-8.19, 4.79, 8.07], [-7.84, 1.65, 9.43], [-5.38, 3.79, 9.43], [-4.91, 1.85, 9.65], [-7.37, 3.58, 9.65], [-7.38, 0.87, 11.2], [-4.92, 4.57, 11.2], [-5.39, 1.07, 11.4], [-7.85, 4.37, 11.4], [-7.44, 3.59, 12.75], [-4.98, 1.85, 12.75], [-5.74, 3.36, 12.75], [-8.2, 2.08, 12.75], [-7.85, 4.37, 14.09], [-5.39, 1.07, 14.09], [-4.92, 4.57, 14.28], [-7.38, 0.87, 14.28], [-7.38, 3.58, 15.87], [-4.92, 1.85, 15.87], [-5.39, 3.79, 16.06], [-7.85, 1.65, 16.06], [-7.44, 0.87, 17.4], [-4.98, 4.57, 17.4], [-5.74, 0.64, 17.4], [-8.2, 4.79, 17.4], [-7.85, 1.65, 18.75], [-5.4, 3.78, 18.75], [-4.91, 1.86, 18.91], [-7.39, 3.58, 18.96], [-7.37, 0.87, 20.53], [-4.95, 4.57, 20.5], [-5.37, 1.08, 20.65], [-7.85, 4.37, 20.75], [-7.46, 3.56, 22.1], [-5.02, 1.79, 22.07], [-5.75, 3.34, 22.09], [-8.2, 2.05, 22.04], [-7.89, 4.32, 23.47], [-5.49, 0.96, 23.33], [-4.82, 4.64, 23.34], [-7.44, 0.87, 23.67], [-1.9, 0.8, 44.88], [-1.9, 4.4, 45.15], [-3.54, 3.69, 44.46], [-3.54, 1.69, 44.38], [-3.54, 0.96, 42.46], [-3.54, 4.42, 42.51], [-1.9, 3.71, 41.68], [-1.9, 1.7, 41.67], [-1.9, 0.98, 39.82], [-1.9, 4.41, 39.81], [-3.54, 3.7, 38.95], [-3.54, 1.69, 38.96], [-3.54, 0.98, 37.11], [-3.54, 4.41, 37.1], [-1.9, 3.7, 36.24], [-1.9, 1.69, 36.25], [-1.9, 0.98, 34.4], [-1.9, 4.41, 34.39], [-3.54, 3.7, 33.52], [-3.54, 1.69, 33.53], [-3.54, 0.98, 31.68], [-3.54, 4.41, 31.67], [-1.9, 3.7, 30.81], [-1.9, 1.69, 30.82], [-1.78, 0.97, 28.96], [-1.79, 4.41, 28.93], [-0.26, 3.67, 27.86], [-0.25, 1.66, 27.88], [-3.55, 0.96, 26.47], [-3.5, 4.43, 26.4], [-2.1, 3.63, 25.25], [-2.08, 1.67, 25.44], [-5.18, 0.8, 44.88], [-5.18, 4.4, 45.15], [-6.82, 3.69, 44.46], [-6.82, 1.69, 44.38], [-6.82, 0.96, 42.46], [-6.82, 4.42, 42.51], [-5.18, 3.71, 41.68], [-5.18, 1.7, 41.67], [-5.18, 0.98, 39.82], [-5.18, 4.41, 39.81], [-6.82, 3.7, 38.95], [-6.82, 1.69, 38.96], [-6.82, 0.98, 37.11], [-6.82, 4.41, 37.1], [-5.18, 3.7, 36.24], [-5.18, 1.69, 36.25], [-5.18, 0.98, 34.4], [-5.18, 4.41, 34.39], [-6.82, 3.7, 33.52], [-6.82, 1.69, 33.53], [-6.82, 0.98, 31.68], [-6.82, 4.41, 31.67], [-5.18, 3.7, 30.81], [-5.18, 1.69, 30.82], [-5.18, 0.98, 29.0], [-5.18, 4.41, 28.96], [-3.47, 3.67, 28.26], [-3.48, 1.7, 28.31], [-6.81, 0.93, 26.48], [-6.86, 4.4, 26.4], [-5.17, 3.6, 26.02], [-5.19, 1.77, 25.96], [-8.46, 0.8, 44.88], [-8.46, 4.4, 45.15], [-0.26, 3.69, 44.46], [-0.26, 1.69, 44.38], [-0.26, 0.96, 42.46], [-0.26, 4.42, 42.51], [-8.46, 3.71, 41.68], [-8.46, 1.7, 41.67], [-8.46, 0.98, 39.82], [-8.46, 4.41, 39.81], [-0.26, 3.7, 38.95], [-0.26, 1.69, 38.96], [-0.26, 0.98, 37.11], [-0.26, 4.41, 37.1], [-8.46, 3.7, 36.24], [-8.46, 1.69, 36.25], [-8.46, 0.98, 34.4], [-8.46, 4.41, 34.39], [-0.26, 3.7, 33.52], [-0.26, 1.69, 33.53], [-0.26, 0.98, 31.68], [-0.26, 4.41, 31.67], [-8.46, 3.7, 30.81], [-8.46, 1.69, 30.82], [-8.58, 0.96, 28.97], [-8.57, 4.4, 28.93], [-6.89, 3.65, 28.26], [-6.88, 1.69, 28.3], [-0.25, 1.0, 25.88], [-0.27, 4.33, 25.84], [-8.24, 3.53, 25.29], [-8.26, 1.59, 25.35]], "largest_force_eV_per_A": 0.018}, "run_times": ["structure search with the learned potential PET-MAD and D3 (192 atoms): 467 s on 16 vCPUs (Intel Xeon).", "r²SCAN+rVV10 potentials and edges of a bulk crystal in our DFT code, 2 runs (4 to 12 atoms): 4 to 5 s each on 16 vCPUs (AMD EPYC).", "HSE06 band edges of a bulk crystal in our DFT code, 2 runs (4 to 12 atoms): 9 to 13 s each on 16 vCPUs (AMD EPYC, Intel Xeon).", "r²SCAN+rVV10 relaxation of a slab in our DFT code, 3 runs (96 to 192 atoms): 33 to 428 s each on 16 vCPUs (AMD EPYC).", "r²SCAN+rVV10 single point of a slab in our DFT code, 3 runs (96 to 192 atoms): 30 to 127 s each on 16 vCPUs (AMD EPYC)."]}